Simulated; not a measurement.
{"series": "In clusters on bare WC(0001), ending in W", "what_changes": "the number of atoms", "about": "These values are gathered from the members' own records, and the series may have further members that aren't given here. A pair of members is compared in the methods that have both. The methods disagree on it if two put it in opposite orders, each by more than any stated margin, and it's otherwise too close to tell if one is within that margin. Signs are counted likewise. A percentage is null where the mean size is within the margin. Agreement between methods doesn't show that they're right.", "quantities": [{"quantity": "heaped less flat, for the whole cluster (positive if flat is lower), in eV", "methods_and_checks": ["Slab DFT in our DFT code, on the lowest flat and heaped clusters that a search with learned potentials and DFT found. Each semilocal method relaxed those, and any hybrid's or VASP's values are single points. A positive binding is a gain. One that breaks or much stretches a bond of the slab counts as reacted, and is used only where no other was found, or where most clusters react. A cluster is heaped if an atom sits on top of others, or stands over 1.2 Å above one and clearly further from the slab, so an upright one counts. Any other is called flat, and can be tilted, puckered or even three-dimensional. Either may be a saddle. This method missed our own marks against measurements. In r²SCAN+rVV10, dimers' binding on metals had a median error of 47% (0.09 eV; always guessing the measured median gives 34%), too strong in 6 of 14, with the right sign in 10 of 11 changes over 0.1 eV. Lone atoms' binding, nearly all on metals, had a median error of 26% (0.53 eV; always guessing the measured median gives 15%), too strong in 21 of 26, with the right sign in 48 of 62 changes over 0.1 eV. Whether the flat cluster of six is the lower gave the observed wetting in 50 of 59 pairs, and wrongly said 'wets' in 9 and 'does not wet' in 0, while guessing that metals alone are wetted gets 50. No nitride, silica or passivated face was among these. The search can miss a form's lowest cluster, and the slab, its mesh or a sheet's cell can be too small. A search of twice the effort from another seed, on 25 random pairs whose surface mostly stays intact, ended over 0.1 eV lower for 8 of 129 structures and as much higher for 1 (by at most 1.2 eV, or 11% of that one's binding against free atoms). It found 6 forms that the first hadn't, and missed 3. With a denser mesh (and a metal one layer thicker) or a wider sheet, the binding per atom of 12 clusters of four against free atoms moved by at most 0.09 eV (2%). Heaped less flat moved by at most 0.11 eV (10% of its mean size), but for one case whose new search missed the lowest heap, by 2.0 eV."], "members": [{"member": "2 atoms", "r²SCAN+rVV10": 1.67, "RPBE": 1.18, "PBEsol": 1.59}, {"member": "4 atoms", "note": "Its own record lists doubts.", "r²SCAN+rVV10": 1.37, "RPBE": 1.05, "PBEsol": 1.16}], "agreement": {"margin": 0.05, "all methods": {"on_each_member's_sign": {"agree": 2, "disagree": 0}, "on_each_pair's_order": {"agree": 1, "disagree": 0}}, "RPBE against r²SCAN+rVV10": {"on_each_member's_sign": {"agree": 2, "disagree": 0}, "on_each_pair's_order": {"agree": 1, "disagree": 0}, "mean_difference": -0.405, "mean_absolute_difference_as_percent_of_the_mean_size": 26.6, "mean_absolute_difference_in_changes_between_members_as_percent_of_their_mean_size": 56.7}, "PBEsol against r²SCAN+rVV10": {"on_each_member's_sign": {"agree": 2, "disagree": 0}, "on_each_pair's_order": {"agree": 1, "disagree": 0}, "mean_difference": -0.145, "mean_absolute_difference_as_percent_of_the_mean_size": 9.5, "mean_absolute_difference_in_changes_between_members_as_percent_of_their_mean_size": 43.3}}}, {"quantity": "binding of the last atom, against a lone adatom, in eV", "methods_and_checks": ["Slab DFT in our DFT code, on the lowest flat and heaped clusters that a search with learned potentials and DFT found. Each semilocal method relaxed those, and any hybrid's or VASP's values are single points. A positive binding is a gain. One that breaks or much stretches a bond of the slab counts as reacted, and is used only where no other was found, or where most clusters react. A cluster is heaped if an atom sits on top of others, or stands over 1.2 Å above one and clearly further from the slab, so an upright one counts. Any other is called flat, and can be tilted, puckered or even three-dimensional. Either may be a saddle. This method missed our own marks against measurements. In r²SCAN+rVV10, dimers' binding on metals had a median error of 47% (0.09 eV; always guessing the measured median gives 34%), too strong in 6 of 14, with the right sign in 10 of 11 changes over 0.1 eV. Lone atoms' binding, nearly all on metals, had a median error of 26% (0.53 eV; always guessing the measured median gives 15%), too strong in 21 of 26, with the right sign in 48 of 62 changes over 0.1 eV. Whether the flat cluster of six is the lower gave the observed wetting in 50 of 59 pairs, and wrongly said 'wets' in 9 and 'does not wet' in 0, while guessing that metals alone are wetted gets 50. No nitride, silica or passivated face was among these. The search can miss a form's lowest cluster, and the slab, its mesh or a sheet's cell can be too small. A search of twice the effort from another seed, on 25 random pairs whose surface mostly stays intact, ended over 0.1 eV lower for 8 of 129 structures and as much higher for 1 (by at most 1.2 eV, or 11% of that one's binding against free atoms). It found 6 forms that the first hadn't, and missed 3. With a denser mesh (and a metal one layer thicker) or a wider sheet, the binding per atom of 12 clusters of four against free atoms moved by at most 0.09 eV (2%). Heaped less flat moved by at most 0.11 eV (10% of its mean size), but for one case whose new search missed the lowest heap, by 2.0 eV."], "members": [{"member": "2 atoms", "r²SCAN+rVV10": 0.37, "RPBE": 0.22, "PBEsol": 0.48}, {"member": "3 atoms", "r²SCAN+rVV10": 0.58, "RPBE": 0.45, "PBEsol": 0.63}, {"member": "4 atoms", "note": "Its own record lists doubts.", "r²SCAN+rVV10": 0.61, "RPBE": 0.4, "PBEsol": 0.62}], "agreement": {"margin": 0.05, "all methods": {"on_each_member's_sign": {"agree": 3, "disagree": 0}, "on_each_pair's_order": {"agree": 2, "disagree": 0, "too_close_to_tell": 1}}, "RPBE against r²SCAN+rVV10": {"on_each_member's_sign": {"agree": 3, "disagree": 0}, "on_each_pair's_order": {"agree": 2, "disagree": 0, "too_close_to_tell": 1}, "mean_difference": -0.163, "mean_absolute_difference_as_percent_of_the_mean_size": 31.4, "mean_absolute_difference_in_changes_between_members_as_percent_of_their_mean_size": 33.3}, "PBEsol against r²SCAN+rVV10": {"on_each_member's_sign": {"agree": 3, "disagree": 0}, "on_each_pair's_order": {"agree": 2, "disagree": 0, "too_close_to_tell": 1}, "mean_difference": 0.0567, "mean_absolute_difference_as_percent_of_the_mean_size": 10.9, "mean_absolute_difference_in_changes_between_members_as_percent_of_their_mean_size": 41.7}}}]}